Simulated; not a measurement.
{"formula": "Cs4Cr2S5", "space_group": "P-1", "property": "magnetic ground state among collinear orders", "method": {"name": "r²SCAN+rVV10", "program": "dft", "known_error": "On insulators without a U in our tests, it told rightly whether a magnet has a net moment or is an antiferromagnet in 124 of 135, missed measured ordered moments by 0.4 μB on average, and gave an order to 9 of 22 that really have none. Its competing phases and elements may have used any of our builds. Put on one zero, their energies agreed within 0.13 meV per atom in nine of ten, but about one magnetic run in fifty ended in another state."}, "notes": ["The moments are spins alone, and a site's is that within a sphere whose radius is about 0.4 of its atom's shortest bond.", "A label such as Cr1 counts that element's sites, in the structure's order.", "Without a U, the gap in r²SCAN+rVV10 of a compound with moments on an open d shell can be several times too narrow."], "caution": "Some of these results are doubtful; see the notes after them.", "structure": {"cell": {"a": 7.544, "b": 9.02, "c": 10.707, "alpha": 76.24, "beta": 86.82, "gamma": 79.93}, "sites": [["Cs", "2i", 0.0523, 0.117, 0.2472], ["Cs", "2i", 0.2265, 0.5755, 0.3695], ["Cs", "2i", 0.4054, 0.7888, 0.9928], ["Cs", "2i", 0.4198, 0.8204, 0.5936], ["Cr", "2i", 0.0939, 0.4163, 0.901], ["Cr", "2i", 0.2658, 0.2282, 0.7176], ["S", "2i", 0.0956, 0.1623, 0.8937], ["S", "2i", 0.1524, 0.1905, 0.5433], ["S", "2i", 0.1982, 0.4607, 0.0835], ["S", "2i", 0.2707, 0.479, 0.7184], ["S", "2i", 0.4605, 0.91, 0.2645]], "relaxed_in": "r²SCAN+rVV10", "starting_structure": "a guess, made by putting other elements into another crystal's structure, and relaxing or resizing it with learned potentials"}, "values": {"magnetic_order": "antiferromagnetic", "kind_of_order_is_decided_in_this_method": true, "net_moment_μB_per_formula_unit": 0.0, "site_moments_μB": {"Cr1": [2.76, -2.76], "Cr2": [2.29, -2.29], "S1": [0.07, -0.07], "S4": [0.06, -0.06]}, "list_of_orders": [{"order": "parallel spins", "energy_meV_per_magnetic_atom": 0}, {"order": "spins opposed in none of the Cr1–Cr1 pairs at 2.88 Å, all of the Cr2–Cr2 pairs at 6.85 Å, none of the Cr1–Cr1 pairs at 7.11 Å and none of the Cr1–Cr2 pairs at 7.14 Å", "energy_meV_per_magnetic_atom": 0.1}, {"order": "spins opposed in none of the Cr1–Cr1 pairs at 2.88 Å, none of the Cr2–Cr2 pairs at 6.85 Å, none of the Cr1–Cr1 pairs at 7.11 Å and all of the Cr1–Cr2 pairs at 7.14 Å", "energy_meV_per_magnetic_atom": 0.1}, {"order": "the ground state's order (spins opposed in all of the Cr1–Cr1 pairs at 2.88 Å, none of the Cr2–Cr2 pairs at 6.85 Å, all of the Cr1–Cr1 pairs at 7.11 Å and none of the Cr1–Cr2 pairs at 7.14 Å)", "energy_meV_per_magnetic_atom": 2.9}]}, "ground_state": {"method": "r²SCAN+rVV10", "program": "dft", "energy_above_hull_meV_per_atom": 5}, "notes_on_the_results": {"notes": ["By their coarse meshes of k-points, the list's energies can be several meV off.", "Spins are parallel out to 2.99 Å, and opposed in all of the Cr1–Cr1 pairs at 3.04 Å.", "This is the lowest state found from 35 collinear starts. The list's distances and energies, per Cr, are from rougher runs with fewer k-points, on the structure relaxed from parallel spins. With the two compared states relaxed and with the full k-points, this state lies 10.6 meV per Cr below parallel spins. The list leaves out further states, from +0.3 up.", "This order ends lower than in the list, after a relaxation that strains the crystal by up to 1.1% and shifts atoms by up to 0.09 Å."]}}